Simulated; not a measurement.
{"property": "nucleation of a metal on a surface: a small cluster, flat against heaped", "metal": "Ti", "atoms": 2, "substrate": "bare cubic TaN(100), distorted", "series": ["Ti clusters on bare cubic TaN(100), distorted, by the number of atoms", "Clusters of 2 atoms on bare cubic TaN(100), distorted, by the metal", "Clusters of 2 Ti atoms, by the substrate"], "slab": "The slab was cut from the bulk crystal, with 3 atomic layers. The lowest is held at the bulk's places. Its cell has 96 atoms. Real cubic TaN has vacancies. This perfect, thin slab distorts, which in r²SCAN+rVV10 lifts one top N in four and lowers the energy by about 0.17 eV for each top Ta. That pattern is this cell's, not a measured one, and another functional or an adsorbate can change it. ", "method": "Plane-wave PAW DFT, with a dipole correction, a 3×3 k-mesh and 0.15 eV of Gaussian smearing, from which the energies are extrapolated to none. PBEsol (cutoff 510 eV) chose the structures. r²SCAN+rVV10 (510 eV) and RPBE (510 eV) relaxed those again wherever they give a value, with no wider search. All are on r²SCAN+rVV10's lattice. In the DFT code each final energy had a search for lower electronic states with collinear spins, which doesn't try every magnetic order. There is no spin–orbit, zero-point or thermal term, and no vibrations were calculated. The free atom is in each method's lowest state, which needn't be the real atom's.", "search": "The learned potentials PET-MAD-S v1.6.0 and PET-OMat-S v1.0.0 (with D3) and a third one relaxed 406 random, grown and altered starts, some of them as deep as the lone adatom, and any that split or came within 4.3 Å of its periodic image was dropped. PBEsol at 450 eV on a 2×2 k-mesh shifted off Γ began to relax 24 of their low structures, and went on with 8, of which 3 had the full settings. A potential also chose some of the relaxations' steps, but every structure here ends on DFT's own forces (at most 0.06 eV/Å, or 0.08 in the other relaxed methods). In RPBE and r²SCAN+rVV10 the lone adatom is a lower one, at another site or spin than the one that is printed, from a separate search for its diffusion in the same cell. The clusters had no such search, so that is left out of the agreement on the binding's sign.", "definitions": "A cluster is heaped if an atom sits on top of others, or stands over 1.2 Å above one and clearly further from the slab, so an upright one counts. Any other is called flat, and can be tilted, puckered or even three-dimensional. Either may be a saddle. One under which a bond of the slab has parted counts apart, as reacted. Reactions, alloying and defects weren't searched for. But for their difference, the energies are of the lower of flat and heaped, and a positive binding is a gain.", "known_errors": "This method missed our own marks against measurements. In r²SCAN+rVV10, dimers' binding on metals had a median error of 47% (0.09 eV; always guessing the measured median gives 34%), too strong in 6 of 14, with the right sign in 10 of 11 changes over 0.1 eV. Lone atoms' binding, nearly all on metals, had a median error of 26% (0.53 eV; always guessing the measured median gives 15%), too strong in 21 of 26, with the right sign in 48 of 62 changes over 0.1 eV. Whether the flat cluster of six is the lower gave the observed wetting in 50 of 59 pairs, and wrongly said 'wets' in 9 and 'does not wet' in 0, while guessing that metals alone are wetted gets 50. No nitride, silica or passivated face was among these. A search of twice the effort from another seed, on 25 random pairs of this sort, ended over 0.1 eV lower for 8 of 129 structures and as much higher for 1 (by at most 1.2 eV, or 11% of that one's binding against free atoms). It found 6 forms that the first hadn't, and missed 3. With a denser mesh (and a metal one layer thicker) or a wider sheet, the binding per atom of 12 clusters of four against free atoms moved by at most 0.09 eV (2%). Heaped less flat moved by at most 0.11 eV (10% of its mean size), but for one case whose new search missed the lowest heap, by 2.0 eV.", "doubts": ["Some of these results are doubtful; see the notes after them."], "energies_eV": {"binding per atom, against lone adatoms": {"PBEsol": 0.63, "r²SCAN+rVV10": 0.44, "RPBE": 0.16}, "binding of the last atom, against a lone adatom": {"PBEsol": 1.25, "r²SCAN+rVV10": 0.87, "RPBE": 0.33}, "energy per atom over the bulk metal": {"PBEsol": 0.93, "r²SCAN+rVV10": 0.88, "RPBE": 1.07}, "binding per atom, against free atoms": {"PBEsol": 4.89, "r²SCAN+rVV10": 3.99, "RPBE": 3.74}}, "forms_not_found": {"heaped": "Of the heaped structures that PBEsol followed, 6 became flat."}, "reacted_over_the_lowest_intact_in_PBEsol_eV": -0.22, "structures_in_PBEsol": {"surface_cell_ang": [[12.41, 0.0], [0.0, 12.41]], "flat": {"shape": "a line", "raised_atoms": 0, "distances_between_neighbours_ang": [2.51], "each_atom's_nearest_in_the_slab_ang": ["N 1.91", "N 1.91"], "heights_over_the_clean_slab's_highest_atom_but_H_ang": [1.55, 1.55], "largest_move_of_a_slab_atom_but_H_ang": 0.15, "bader_charge_e": 1.14, "atoms'_Hirshfeld_moments_muB": [0.4, 0.4], "moment_of_the_cell_muB": 0.8, "work_function_eV": 3.31, "binding_within_the_cluster_lifted_off_and_frozen_eV": 2.66, "binding_of_that_frozen_cluster_to_the_slab_eV": 7.12, "distance_to_its_periodic_image_ang": 9.9, "atoms_from_its_middle_ang": ["Ti 0.09 -1.25 0.00", "Ti -0.09 1.25 0.00"], "nearest_slab_atoms_ang": ["N -0.03 1.55 -1.89", "N 0.03 -1.56 -1.89", "Ta 1.74 0.07 -1.85", "Ta -1.74 -0.07 -1.85", "Ta -1.65 3.22 -1.91", "Ta 1.65 -3.23 -1.91", "Ta 1.67 3.08 -1.89", "Ta -1.67 -3.08 -1.89"]}, "reacted": {"shape": "a line", "distances_between_neighbours_ang": [2.54], "each_atom's_nearest_in_the_slab_ang": ["N 1.89", "N 1.92, N 2.20"], "heights_over_the_clean_slab's_highest_atom_but_H_ang": [1.22, 1.73], "slab_bonds_parted": {"N–Ta": 5}, "largest_move_of_a_slab_atom_but_H_ang": 1.61, "bader_charge_e": 1.77, "atoms'_Hirshfeld_moments_muB": [0.0, 0.0], "moment_of_the_cell_muB": 0.0, "work_function_eV": 3.17, "distance_to_its_periodic_image_ang": 10.3, "atoms_from_its_middle_ang": ["Ti -0.62 -1.08 -0.25", "Ti 0.62 1.08 0.25"], "nearest_slab_atoms_ang": ["N 1.27 -0.94 -0.29", "N -0.29 2.55 -0.58", "Ta -1.40 -2.84 -1.95", "Ta 1.95 0.36 -1.83", "N -2.79 -1.04 -1.66", "Ta -1.20 0.95 -1.79", "Ta 1.66 -2.49 -1.66", "Ta 1.44 3.29 -1.69"]}}, "lone_adatom": {"binding_against_the_free_atom_eV": {"PBEsol": 4.27, "r²SCAN+rVV10": 3.56, "RPBE": 3.58}, "in_PBEsol": {"each_atom's_nearest_in_the_slab_ang": ["N 1.85"], "heights_over_the_clean_slab's_highest_atom_but_H_ang": [1.47], "largest_move_of_a_slab_atom_but_H_ang": 0.15, "bader_charge_e": 0.67, "atoms'_Hirshfeld_moments_muB": [0.0], "moment_of_the_cell_muB": 0.0, "work_function_eV": 3.2}}, "free_atom's_unpaired_electrons": {"PBEsol": 4.0, "r²SCAN+rVV10": 4.0, "RPBE": 3.7}, "bulk_metal_cohesive_energy_eV": {"PBEsol": 5.82, "r²SCAN+rVV10": 4.88, "RPBE": 4.81}, "clean_slab_in_PBEsol": {"work_function_eV": 3.39}, "notes_on_the_results": {"doubts": ["The lone adatom is only metastable. A separate search found one that stretches or opens a bond of the surface, and is more strongly bound by 0.47 eV in r²SCAN+rVV10 (12% of its binding).", "With 2 Ti a reacted structure lies lower in PBEsol, so the intact ones that the energies use are only metastable.", "The clean slab is magnetic in r²SCAN+rVV10, which may be an artefact, and the energies there include whatever of that magnetism the metal quenches."]}, "run_times": ["relaxations with a learned potential, and not DFT, 5 runs (97 to 98 atoms): 1 to 19 s each on one shared H100.", "search for a cluster's structures on the learned potential PET-MAD-S v1.6.0, 2 runs (97 to 98 atoms): 255 to 319 s each on 8 vCPUs (AMD EPYC, Intel Xeon).", "search for a cluster's structures on the learned potential PET-OMat-S v1.0.0, 2 runs (97 to 98 atoms): 121 to 408 s each on 8 vCPUs (AMD EPYC, Intel Xeon).", "PBEsol points of a first look at a cluster, in the DFT code, 8 runs (97 to 98 atoms): 163 to 256 s each on 16 vCPUs (AMD EPYC, Intel Xeon).", "PBEsol points of a first look at a cluster (first steps chosen on PET-MAD-S v1.6.0, corrected to them), in the DFT code, 5 runs (97 to 98 atoms): 181 to 311 s each on 16 vCPUs (AMD EPYC, Intel Xeon).", "PBEsol points of a first look at a cluster (first steps chosen on PET-OMat-S v1.0.0, corrected to them), in the DFT code, 13 runs (97 to 98 atoms): 174 to 248 s each on 16 vCPUs (AMD EPYC, Intel Xeon).", "PBEsol points that relax a cluster (first steps chosen on PET-MAD-S v1.6.0, corrected to them), in the DFT code (98 atoms): 599 s on 16 vCPUs (Intel Xeon).", "PBEsol points that relax a cluster (first steps chosen on PET-MAD-S v1.6.0, corrected to them), in the DFT code, 3 runs (97 to 98 atoms): 179 to 310 s each on 8 vCPUs (AMD EPYC, Intel Xeon).", "PBEsol points that relax a cluster, in the DFT code (98 atoms): 301 s on 16 vCPUs (AMD EPYC).", "PBEsol points that relax a cluster, with the search for lower states (first steps chosen on PET-OMat-S v1.0.0, corrected to them), in the DFT code, 2 runs (97 to 98 atoms): 416 to 913 s each on 32 vCPUs (AMD EPYC).", "PBEsol points that relax a cluster, with the search for lower states (first steps chosen on PET-MAD-S v1.6.0, corrected to them), in the DFT code, 3 runs (97 to 98 atoms): 406 to 915 s each on 32 vCPUs (AMD EPYC).", "search for a cluster's structures at the lone adatom's depth, on the learned potential PET-MAD-S v1.6.0 (98 atoms): 125 s on 16 vCPUs (AMD EPYC).", "search for a cluster's structures at the lone adatom's depth, on the learned potential PET-OMat-S v1.0.0 (98 atoms): 70 s on 16 vCPUs (Intel Xeon).", "PBEsol points of a first look at a cluster (first steps chosen on PET-MAD-S v1.6.0, corrected to them), in the DFT code, 3 runs (98 atoms): 27 to 35 s each on one H100.", "PBEsol points of a first look at a cluster (first steps chosen on PET-OMat-S v1.0.0, corrected to them), in the DFT code, 3 runs (98 atoms): 22 to 36 s each on one H100.", "PBEsol points that relax a cluster (first steps chosen on PET-MAD-S v1.6.0, corrected to them), in the DFT code, 2 runs (98 atoms): 33 to 59 s each on one H100.", "r²SCAN+rVV10 points that relax a cluster, with the search for lower states (first steps chosen on PET-OMat-S v1.0.0, corrected to them), in the DFT code, 2 runs (97 to 98 atoms): 3,658 to 6,429 s each on 32 vCPUs (AMD EPYC, Intel Xeon).", "r²SCAN+rVV10 points that relax a cluster, with the search for lower states, in the DFT code (98 atoms): 1,532 s on 32 vCPUs (Intel Xeon).", "RPBE points that relax a cluster, with the search for lower states (first steps chosen on PET-OMat-S v1.0.0, corrected to them), in the DFT code, 2 runs (97 to 98 atoms): 1,155 to 1,903 s each on 32 vCPUs (AMD EPYC, Intel Xeon).", "PBEsol single points of a cluster lifted off its slab, with the search for lower states, in the DFT code (2 atoms): 46 s on 8 vCPUs (AMD EPYC).", "r²SCAN+rVV10 relaxation of a clean slab (96 atoms): 7,899 s on 16 vCPUs (AMD EPYC).", "PBEsol relaxation of a clean slab, 2 runs (96 atoms): 656 to 846 s each on 16 vCPUs (AMD EPYC).", "test of whether clusters break a slab's bonds, on the learned potential PET-MAD-S v1.6.0 (100 atoms): 143 s on 4 vCPUs (AMD EPYC).", "test of whether clusters break a slab's bonds, on the learned potential PET-OMat-S v1.0.0 (100 atoms): 77 s on 4 vCPUs (AMD EPYC).", "drawing of a cluster's random starts, 14 runs (97 to 102 atoms): 1 to 3 s each on 4 vCPUs (AMD EPYC, Intel Xeon).", "PBEsol points that relax a cluster, in the DFT code (97 atoms): 210 s on 8 vCPUs (AMD EPYC).", "RPBE relaxation of a clean slab, 2 runs (96 atoms): 694 to 1,090 s each on 16 vCPUs (AMD EPYC).", "PBEsol points that relax a cluster, with the search for lower states, in the DFT code (97 atoms): 72 s on one H100.", "PBEsol single point of a clean slab, with the search for lower states, in the DFT code (96 atoms): 674 s on 16 vCPUs (AMD EPYC).", "PBEsol states of a free atom in the DFT code (1 atoms): 69 s on 8 vCPUs (AMD EPYC).", "PBEsol relaxation of a bulk metal in the DFT code (2 atoms): 9 s on 8 vCPUs (AMD EPYC).", "r²SCAN+rVV10 single point of a clean slab, with the search for lower states, in the DFT code (96 atoms): 103 s on one H100.", "r²SCAN+rVV10 states of a free atom in the DFT code (1 atoms): 75 s on 8 vCPUs (AMD EPYC).", "r²SCAN+rVV10 relaxation of a bulk metal in the DFT code (2 atoms): 17 s on 8 vCPUs (AMD EPYC).", "RPBE single point of a clean slab, with the search for lower states, in the DFT code (96 atoms): 895 s on 16 vCPUs (AMD EPYC).", "RPBE states of a free atom in the DFT code (1 atoms): 61 s on 8 vCPUs (AMD EPYC).", "RPBE relaxation of a bulk metal in the DFT code (2 atoms): 9 s on 8 vCPUs (AMD EPYC)."]}